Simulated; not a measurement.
{"series": "Adsorption of Hf(NMe2)4 on bare HfO₂", "what_changes": "its form and face", "about": "These values are gathered from the members' own records, and the series may have further members that aren't given here. A pair of members is compared in the methods that have both. The methods disagree on it if two put it in opposite orders, each by more than any stated margin, and it's otherwise too close to tell if one is within that margin. Signs are counted likewise. A percentage is null where the mean size is within the margin. Agreement between methods doesn't show that they're right.", "quantities": [{"quantity": "adsorption energy, in eV", "methods_and_checks": ["Plane-wave PAW DFT, with one adsorbate in a periodic slab's cell. A learned potential proposed the poses, r²SCAN+rVV10 relaxed the best, and the other functionals took its lowest structure, which they relaxed again on metals and left as it was elsewhere, so another form may be lower in them. Each value is for the lowest structure found in which the adsorbate stays whole, counted from the clean slab and the free adsorbate, and is negative for binding. A member that reacted in every start, or in effect in its lowest structure, is missing. Reactions weren't searched for and no barrier was calculated, so a member with no remark on a lower product may be only metastable too. Members can also differ in their cell, as each one's coverage shows, and unlike surfaces in their slab's thickness and in how fully they're ended."], "members": [{"member": "bare monoclinic HfO₂(-111)", "note": "0.8 per nm²; Hf bonded to the surface's O at 2.17 Å; its class is unchecked against measurements", "r²SCAN+rVV10": -3.91, "rev-vdW-DF2": -3.16, "RPBE-D3": -3.05, "HSE06-D3": -4.05, "ωB97M-V": -4.24}, {"member": "bare monoclinic HfO₂(001)", "note": "0.9 per nm²; N bonded to the surface's Hf at 2.15 Å, with 1 Hf–N bond much stretched; counted from another form of the clean slab, 0.36 eV below its first in r²SCAN+rVV10; its class is unchecked against measurements; its own record has a doubt", "r²SCAN+rVV10": -5.08, "rev-vdW-DF2": -4.35, "RPBE-D3": -4.27, "HSE06-D3": -5.2, "ωB97M-V": -5.52}, {"member": "bare amorphous HfO₂", "note": "0.8 per nm²; N bonded to the surface's Hf at 2.23 Å; its class is unchecked against measurements", "r²SCAN+rVV10": -3.87, "rev-vdW-DF2": -3.23, "RPBE-D3": -3.11, "HSE06-D3": -3.98, "ωB97M-V": -4.14}], "agreement": {"margin": 0.05, "all methods": {"on_each_member's_sign": {"agree": 3, "disagree": 0}, "on_each_pair's_order": {"agree": 2, "disagree": 1}}, "rev-vdW-DF2 against r²SCAN+rVV10": {"on_each_member's_sign": {"agree": 3, "disagree": 0}, "on_each_pair's_order": {"agree": 2, "disagree": 0, "too_close_to_tell": 1}, "mean_difference": 0.707, "mean_absolute_difference_as_percent_of_the_mean_size": 16.5, "mean_absolute_difference_in_changes_between_members_as_percent_of_their_mean_size": 9.1}, "RPBE-D3 against r²SCAN+rVV10": {"on_each_member's_sign": {"agree": 3, "disagree": 0}, "on_each_pair's_order": {"agree": 2, "disagree": 0, "too_close_to_tell": 1}, "mean_difference": 0.81, "mean_absolute_difference_as_percent_of_the_mean_size": 18.9, "mean_absolute_difference_in_changes_between_members_as_percent_of_their_mean_size": 8.3}, "HSE06-D3 against r²SCAN+rVV10": {"on_each_member's_sign": {"agree": 3, "disagree": 0}, "on_each_pair's_order": {"agree": 2, "disagree": 0, "too_close_to_tell": 1}, "mean_difference": -0.123, "mean_absolute_difference_as_percent_of_the_mean_size": 2.9, "mean_absolute_difference_in_changes_between_members_as_percent_of_their_mean_size": 2.5}, "ωB97M-V against r²SCAN+rVV10": {"on_each_member's_sign": {"agree": 3, "disagree": 0}, "on_each_pair's_order": {"agree": 2, "disagree": 0, "too_close_to_tell": 1}, "mean_difference": -0.347, "mean_absolute_difference_as_percent_of_the_mean_size": 8.1, "mean_absolute_difference_in_changes_between_members_as_percent_of_their_mean_size": 14.0}}}]}